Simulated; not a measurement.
{"material": "P4/mmm MnIr(112) on R-3m SrCN₂(01-12)", "family": "metals on semiconductors and insulators", "design": {"substrate": "SrCN2", "film": "MnIr", "fit": 1}, "method": "One abrupt interface between two stoichiometric slabs in vacuum, at 0 K, with the film strained to the substrate. Indices are on the axes of each space group's standard setting. Each crystal was relaxed beforehand in r²SCAN+rVV10 in VASP. The learned potential PET-MAD ranked its faces and endings, and with D3 chose the arrangement, and but for magnetic metals and some other magnets set the film's thinning and inner displacements and each slab's far face, which DFT holds as they are. r²SCAN+rVV10 in our DFT code (PAW, 480 eV, dipole correction) relaxed up to 6 Å on each side of the interface, and the same atoms of each slab alone, for up to three pairs of endings. The values are those of the pair with the highest work of separation less the cost of its two cuts, which is the potential's less what the bare slabs gain in DFT. Band edges are those of the unstrained bulk crystals in HSE06, plus any spin–orbit shift from r²SCAN in VASP, lined up by the atoms' potentials in each slab's middle, and followed to the interface along any field there.", "check_against_measurements": {"summary": "The barriers were compared with published measurements on 249 pairs, whatever face was measured and with a pair's two barriers related by its measured gap, and were 0.45 eV off for electrons and 0.53 for holes (root mean square), with the largest misses on wide gaps. Their differences between two substrates under one metal beat predicting none, though for electrons only narrowly without the gaps of over 5 eV, but those between two metals on one substrate didn't: they were 0.44 eV off against 0.38, though 70% of those measured at 0.2 eV or more had the right sign. The works were compared with those of 62 pairs, mostly from liquid drops on ceramics or glass and then raised by 28% (the median by which the solid metals' calculated surface energies exceed their liquids' measured surface tensions), and were 0.76 J/m² too high on average, most of all on nitrides, SiC and diamond, and their differences were worse than predicting none (1.04 against 0.54 J/m²). The dipole is unchecked. Where two metals' barriers were calculated to differ by 0.65 eV or more, the measured difference was typically a third of that, so a ranking of metals is the calculation's, and may not hold in real contacts. The 25 electron barriers that were calculated at 0.6 eV or less, with 1.5 eV or more for holes, were 0.5 eV too low on average. About a fifth of the library was added after this comparison: most of its magnets, ordered alloys and semimetals, every crystal of over 24 atoms, and those with Pr, Nd or a noble gas. Eleven electron barriers with those metals, seven of them Cr's, were then 0.77 eV off, or 0.43 without Cr on BN, which was 2.2 eV too low. Three more were stopped unfinished.", "properties": {"electron barrier": {"bar": "missed, with an error in a change of substrate of 0.63 eV, against a bar of 0.40 and 1.31 for predicting no change", "least_change_taken_as_resolved": "0.65 eV"}, "hole barrier": {"bar": "missed, with an error in a change of substrate of 0.80 eV, against a bar of 0.40 and 1.71 for predicting no change", "least_change_taken_as_resolved": "0.8 eV"}}, "failed": {"a barrier's change between two metals on one substrate": "an error of 0.44 eV, against a bar of 0.40 and 0.38 for predicting no change", "work of separation": "an error in a change of 1.04 J/m², against a bar of 0.45 and 0.54 for predicting no change"}}, "known_limit": "Against measurements of liquid metals on crystals with a gap, this method's works of separation did worse than predicting no change. They are those of ideal, clean faces, and can be many times the measured ones, above all on diamond, SiC and nitrides. Our DFT code often warns that a k-mesh, which is shifted off Γ, lacks the crystal's symmetry. For 107 bulk crystals with that warning, the HSE06 gaps were within 0.1 eV of VASP's. Its effect on the slabs is untested.", "warnings": ["r²SCAN often makes a magnetic metal's moments too large, as it may MnIr's.", "Nothing tests how far the two crystals would react in time, or whether this interface could be grown. Other faces, endings or oxygen contents can give very different values."], "substrate": {"formula": "SrCN2", "space_group": "R-3m", "lattice_lengths_A": [3.952, 3.952, 15.122], "face": "(01-12)", "cells_in_the_ending": 1, "outer_planes_before_relaxing": "N, SrC at 0.5 Å, N at 1.0 Å", "on_the_relaxed_bare_face": "each element's outermost atom lies at a depth of 0.0 Å for N, 0.4 Å for C and 0.4 Å for Sr", "hse06_gap_eV": 4.41, "r2scan_rvv10_gap_without_spin_orbit_coupling_eV": 3.46, "spin_orbit_coupling_included": true, "bare_ionisation_energy_eV": 5.08, "bare_electron_affinity_eV": 0.68}, "film": {"formula": "MnIr", "space_group": "P4/mmm", "lattice_lengths_A": [2.728, 2.728, 3.598], "face": "(112)", "cells_in_the_ending": 1, "outer_planes_before_relaxing": "MnIr, MnIr at 1.3 Å, MnIr at 2.6 Å", "on_the_relaxed_bare_face": "each element's outermost atom lies at a depth of 0.0 Å for Mn and 0.2 Å for Ir", "note": "The lattice lengths are the unstrained crystal's, and the bare levels the strained film's.", "bare_work_function_eV": 4.31}, "fit": "1 cell of MnIr(112) on 1 of SrCN₂(01-12), with [1-10] along [2-1-10], in 21.9 Å² and 42 atoms; the film is strained by +4.9% and +2.4% in the plane and −4.0% along its normal", "values": {"electron_barrier_eV": 1.99, "hole_barrier_eV": 2.41, "work_of_separation_J_per_m2": 1.43, "shortest_distance_across_A": 2.05, "interface_dipole_eV": 1.64}, "standard_errors": {}, "definitions": {"electron_barrier_eV": "The substrate's conduction edge less the Fermi level.", "hole_barrier_eV": "The Fermi level less the substrate's valence edge.", "work_of_separation_J_per_m2": "The energy to part the interface into two relaxed slabs, with the film still strained.", "shortest_distance_across_A": "The shortest distance between an atom of the substrate and one of the film.", "interface_dipole_eV": "How far joining raises the film's levels against the substrate's, from where a common vacuum level puts them."}, "search": ["the learned potential PET-MAD, with D3's dispersion, relaxed 32 placings, and has a work of separation of 1.98 J/m² for this one", "SrCN₂ ends, before relaxing and in one cell of its face, in N, SrC at 0.5 Å, N at 1.0 Å", "MnIr ends, before relaxing and in one cell of its face, in MnIr, MnIr at 1.3 Å, MnIr at 2.6 Å", "MnIr's (112) is (101) on the fcc-like axes that are often used for it", "the potential has no spin, and was given V in place of Mn", "in the search, magnetic MnIr kept its bulk's structure throughout"], "other_endings": [], "bonding": "shortest distance across 2.05 Å (Mn–N, the film's atom first); contacts within 1.17 times their covalent radii and 0.7 Å of both atoms' shortest: Mn–N 4.6 per nm² at 2.05 Å, Ir–Sr 9.1 per nm² at 3.46 Å, Mn–Sr 4.6 per nm² at 3.66 Å", "magnetism": ["bulk MnIr is antiferromagnetic, with 3.4 µB on Mn, which came lowest from 6 collinear starts in VASP's r²SCAN before it was relaxed, by 252 meV for each magnetic atom; longer and non-collinear orders weren't tried, and the real crystal's may differ", "in our DFT code's spheres, which differ from VASP's, its magnetic atoms nearest the interface have 3.4 µB on Mn, against 4.0 µB on Mn at the bare face; inside the slab they have 3.4 µB on Mn", "MnIr's cells are counted as magnetic ones, and its slab's moments needn't cancel", "with spins started as in the bulk, the joined cell has 3.6 µB, and its parts 3.7"], "moments_of_the_structures_atoms_bohr_magnetons": [-0.0, -0.0, 0.0, -0.0, 0.0, -0.0, -0.0, -0.0, -0.0, -0.0, 0.0, -0.0, -0.0, -0.0, 0.0, -0.0, -0.0, 0.0, 0.0, -0.0, 0.0, 0.0, 0.01, -0.01, 3.98, 0.06, -3.65, 0.05, 3.45, -0.02, -3.46, -0.03, 3.45, 0.02, -3.58, -0.05, 3.41, -0.09, -3.71, 0.03, 3.4, -0.02], "structure": {"cell_A": [[3.952, 0.0, 0.0], [0.0, 5.533, 0.0], [0.0, 0.0, 43.2]], "symbols": "N Sr C N N Sr C N N Sr C N N Sr C N N Sr C N N Sr C N Mn Ir Mn Ir Mn Ir Mn Ir Mn Ir Mn Ir Mn Ir Mn Ir Mn Ir", "substrate_atoms": 24, "positions_from_the_learned_potential_A": [[0.0, 2.3, 7.31], [1.98, 3.84, 7.71], [0.0, 1.14, 7.66], [0.0, 5.49, 8.04], [1.98, 3.76, 10.27], [0.0, 5.4, 10.71], [1.98, 2.62, 10.74], [1.98, 1.5, 11.22], [3.95, 5.19, 13.34], [1.98, 1.3, 13.85], [0.0, 4.07, 13.85], [0.0, 2.94, 14.35], [1.98, 1.07, 16.46], [0.0, 2.71, 16.96], [1.98, 5.48, 16.96], [1.98, 4.35, 17.47], [3.95, 2.54, 19.64], [1.98, 4.23, 20.04], [0.0, 1.44, 20.17], [0.0, 0.33, 20.71], [1.98, 3.87, 22.66], [3.95, 5.52, 23.28], [1.98, 2.82, 23.25], [1.98, 1.69, 23.79], [1.97, 0.89, 35.89], [1.97, 3.66, 35.89], [3.95, 2.37, 34.63], [3.95, 5.14, 34.63], [1.97, 3.85, 33.37], [1.97, 1.08, 33.37], [3.95, 5.33, 32.1], [3.95, 2.56, 32.1], [1.97, 1.28, 30.84], [1.97, 4.04, 30.84], [3.95, 2.76, 29.58], [3.95, 5.52, 29.58], [1.97, 4.24, 28.31], [1.97, 1.47, 28.31], [3.95, 0.18, 27.05], [3.95, 2.95, 27.05], [1.97, 1.66, 25.79], [1.97, 4.43, 25.79]], "relaxed_positions_A": [[0.0, 2.3, 7.31], [1.98, 3.84, 7.71], [0.0, 1.14, 7.66], [0.0, 5.49, 8.04], [1.98, 3.76, 10.27], [0.0, 5.4, 10.71], [1.98, 2.62, 10.74], [1.98, 1.5, 11.22], [3.95, 5.19, 13.34], [1.98, 1.3, 13.85], [0.0, 4.07, 13.85], [0.0, 2.94, 14.35], [1.98, 1.07, 16.46], [0.0, 2.71, 16.96], [1.98, 5.48, 16.96], [1.98, 4.35, 17.47], [3.95, 2.49, 19.58], [1.98, 4.17, 20.06], [-0.0, 1.38, 20.12], [-0.0, 0.27, 20.65], [1.98, 3.85, 22.61], [3.95, 5.45, 23.27], [1.97, 2.74, 23.12], [1.97, 1.6, 23.6], [1.97, 0.83, 35.92], [1.97, 3.59, 35.92], [3.95, 2.31, 34.65], [3.95, 5.07, 34.65], [1.97, 3.79, 33.39], [1.97, 1.02, 33.39], [3.95, 5.27, 32.13], [3.95, 2.5, 32.13], [1.97, 1.21, 30.86], [1.97, 3.98, 30.86], [3.95, 2.69, 29.51], [3.95, 5.48, 29.56], [1.97, 4.19, 28.3], [1.97, 1.4, 28.24], [3.95, 0.15, 26.93], [3.95, 2.9, 26.92], [1.97, 1.59, 25.65], [1.97, 4.31, 25.87]], "largest_force_eV_per_A": 0.19}, "run_times": ["structure search with the learned potential PET-MAD and D3 (42 atoms): 148 s on 16 vCPUs (AMD EPYC).", "r²SCAN+rVV10 potentials and edges of a bulk crystal in our DFT code (4 atoms): 8 s on 16 vCPUs (AMD EPYC).", "HSE06 band edges of a bulk crystal in our DFT code (4 atoms): 6 s on 16 vCPUs (AMD EPYC).", "r²SCAN+rVV10 relaxation of a slab in our DFT code, 3 runs (18 to 42 atoms): 25 to 519 s each on 16 vCPUs (AMD EPYC, Intel Xeon).", "r²SCAN+rVV10 single point of a slab in our DFT code, 3 runs (18 to 42 atoms): 17 to 187 s each on 16 vCPUs (Intel Xeon)."]}